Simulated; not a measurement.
{"material": "P4/nmm LaCuOS(101) on C2/c Y₂SiO₅(11-1)", "family": "junctions of semiconductors and insulators", "design": {"substrate": "Y2SiO5", "film": "LaCuOS", "fit": 1}, "method": "One abrupt interface between two stoichiometric slabs in vacuum, at 0 K, with the film strained to the substrate. Indices are on the axes of each space group's standard setting. Each crystal was relaxed beforehand in r²SCAN+rVV10 in VASP. The learned potential PET-MAD ranked its faces and endings, and with D3 chose the arrangement, and but for magnetic metals and some other magnets set the film's thinning and inner displacements and each slab's far face, which DFT holds as they are. r²SCAN+rVV10 in our DFT code (PAW, 480 eV, dipole correction) relaxed up to 6 Å on each side of the interface, and the same atoms of each slab alone, for up to three pairs of endings. The values are those of the pair with the highest work of separation less the cost of its two cuts, which is the potential's less what the bare slabs gain in DFT. Band edges are those of the unstrained bulk crystals in HSE06, plus any spin–orbit shift from r²SCAN in VASP, lined up by the atoms' potentials in each slab's middle, and followed to the interface along any field there.", "check_against_measurements": {"summary": "The valence offsets were compared with published measurements on 103 pairs, whatever face was measured, and the conduction offsets on 40, many of them derived from measured gaps. They were 0.91 and 0.93 eV off (root mean square). Half of the valence offsets were within 0.38 eV, but 19 missed by over 1 eV, and the worst by 3.9 eV. Sorted afterwards, those with a face that is said to be made neutral by a partly filled plane, or with a warning of a field, did no better than predicting no change, and those with a gap of over 6 eV were about 1.2 eV off. The work and the dipole are unchecked. About a fifth of the library was added after this comparison: most of its magnets, ordered alloys and semimetals, every crystal of over 24 atoms, and those with Pr, Nd or a noble gas.", "properties": {"valence offset": {"bar": "missed, with a mean error in a change of 0.92 eV, against a bar of 0.35 and 1.76 for predicting no change", "least_change_taken_as_resolved": "0.95 eV"}, "conduction offset": {"bar": "missed, with a mean error in a change of 0.70 eV, against a bar of 0.35 and 1.42 for predicting no change", "least_change_taken_as_resolved": "0.95 eV"}}}, "known_limit": "Our DFT code often warns that a k-mesh, which is shifted off Γ, lacks the crystal's symmetry. For 107 bulk crystals with that warning, the HSE06 gaps were within 0.1 eV of VASP's. Its effect on the slabs is untested.", "warnings": ["Only those faces of Y₂SiO₅ that have small cells were tried, so it may have one of lower energy.", "Nothing tests how far the two crystals would react in time, or whether this interface could be grown. Other faces, endings or oxygen contents can give very different values."], "caution": "Some of these results are doubtful; see the notes after them.", "substrate": {"formula": "Y2SiO5", "space_group": "C2/c", "lattice_lengths_A": [14.412, 6.704, 10.377], "face": "(11-1)", "cells_in_the_ending": 1, "outer_planes_before_relaxing": "YO₂, YSiO₃ at 0.9 Å, Y₂O at 1.6 Å, O₂ at 2.1 Å (the cut goes through a plane of YO₃, and leaves it partly filled, with YO₂)", "on_the_relaxed_bare_face": "each element's outermost atom lies at a depth of 0.0 Å for O, 0.3 Å for Y and 1.0 Å for Si", "hse06_gap_eV": 6.56, "r2scan_rvv10_gap_without_spin_orbit_coupling_eV": 5.42, "spin_orbit_coupling_included": true, "bare_ionisation_energy_eV": 6.91, "bare_electron_affinity_eV": 0.35}, "film": {"formula": "LaCuOS", "space_group": "P4/nmm", "lattice_lengths_A": [3.965, 3.965, 8.464], "face": "(101)", "cells_in_the_ending": 1, "outer_planes_before_relaxing": "La, CuO at 0.5 Å, S at 1.1 Å, S at 1.8 Å", "on_the_relaxed_bare_face": "each element's outermost atom lies at a depth of 0.0 Å for La, 0.2 Å for O, 0.9 Å for S and 1.0 Å for Cu", "note": "The lattice lengths are the unstrained crystal's, and the bare levels the strained film's.", "hse06_gap_eV": 2.86, "r2scan_rvv10_gap_without_spin_orbit_coupling_eV": 1.91, "spin_orbit_coupling_included": true, "bare_ionisation_energy_eV": 3.41, "bare_electron_affinity_eV": 0.55}, "fit": "2 cells of LaCuOS(101) on 1 of Y₂SiO₅(11-1), with [010] along [1-10], in 75.9 Å² and 224 atoms; the film is strained by +2.3% and +0.1% in the plane and −0.6% along its normal", "values": {"valence_offset_eV": 3.12, "conduction_offset_eV": -0.58, "work_of_separation_J_per_m2": 1.3, "shortest_distance_across_A": 2.16, "interface_dipole_eV": -0.38, "alignment": "straddling (type I), with the lower conduction edge in LaCuOS and the higher valence edge in LaCuOS"}, "standard_errors": {}, "definitions": {"valence_offset_eV": "The film's valence edge less the substrate's.", "conduction_offset_eV": "The film's conduction edge less the substrate's.", "work_of_separation_J_per_m2": "The energy to part the interface into two relaxed slabs, with the film still strained.", "shortest_distance_across_A": "The shortest distance between an atom of the substrate and one of the film.", "interface_dipole_eV": "How far joining raises the film's levels against the substrate's, from where a common vacuum level puts them."}, "search": ["the learned potential PET-MAD, with D3's dispersion, relaxed 32 placings of 2 pairs of endings, and has a work of separation of 1.36 J/m² for this one", "Y₂SiO₅ ends, before relaxing and in one cell of its face, in YO₂, YSiO₃ at 0.9 Å, Y₂O at 1.6 Å, O₂ at 2.1 Å (the cut goes through a plane of YO₃, and leaves it partly filled, with YO₂)", "LaCuOS ends, before relaxing and in one cell of its face, in La, CuO at 0.5 Å, S at 1.1 Å, S at 1.8 Å"], "other_endings": ["in the same DFT with LaCuOS ending in S, CuO at 0.6 Å, La at 1.1 Å, La at 1.8 Å, which ranks 0.20 J/m² behind: valence offset +2.49 eV, conduction offset −1.21 eV, dipole +0.78 eV and work of separation 1.06 J/m², with a bare ionisation energy of 5.20 eV for LaCuOS and Cu–O nearest across (its joined cell's furthest atom, of S, moved 1.35 Å; less sure, for a rearranged joined cell)"], "bonding": "shortest distance across 2.16 Å (Cu–O, the film's atom first); contacts within 1.17 times their covalent radii and 0.7 Å of both atoms' shortest: Cu–O 1.3 per nm² at 2.16 Å, O–Y 1.3 per nm² at 2.19 Å, La–O 5.3 per nm² at 2.49–2.62 Å, La–Si 1.3 per nm² at 3.12 Å", "structure": {"cell_A": [[7.948, 0.0, 0.0], [-0.104, 9.545, 0.0], [0.0, 0.0, 57.6]], "symbols": "O O Y O O Y O Si O Y Y O O O Si O O Si O O O Y Y O Si O Y O O Y O O O O Y O O Y O Si O Y Y O O O Si O O Si O O O Y Y O Si O Y O O Y O O O O Y O O Y O Si O Y Y O O O Si O O Si O O O Y Y O Si O Y O O Y O O O O Y O O Y O Si O Y Y O O O Si O O Si O O O Y Y O Si O Y O O Y O O La Cu O S S Cu O La La Cu O S S Cu O La La Cu O S S Cu O La La Cu O S S Cu O La La Cu O S S Cu O La La Cu O S S Cu O La La Cu O S S Cu O La La Cu O S S Cu O La La Cu O S S Cu O La La Cu O S S Cu O La La Cu O S S Cu O La La Cu O S S Cu O La", "substrate_atoms": 128, "positions_from_the_learned_potential_A": [[3.55, 8.67, 7.08], [0.92, 3.66, 7.25], [4.08, 6.62, 7.4], [0.16, 1.09, 8.18], [2.62, 1.52, 7.86], [1.41, 8.83, 7.94], [5.45, 4.92, 7.87], [1.23, 2.33, 8.1], [2.19, 6.56, 8.28], [4.39, 0.55, 8.66], [0.46, 5.21, 8.71], [7.53, 7.51, 8.71], [4.87, 7.45, 9.23], [5.33, 2.5, 9.22], [5.3, 4.13, 9.28], [1.17, 2.96, 9.64], [2.55, 8.98, 9.78], [6.35, 7.93, 9.76], [6.09, 9.52, 9.99], [6.7, 4.43, 10.13], [4.0, 4.66, 10.12], [3.17, 6.75, 10.64], [7.22, 1.97, 10.54], [1.36, 5.56, 10.8], [2.29, 0.06, 11.26], [6.56, 7.28, 11.24], [2.39, 3.55, 11.38], [0.72, 0.31, 11.43], [3.17, 1.41, 11.43], [7.48, 5.4, 12.05], [2.82, 8.43, 12.19], [0.4, 3.33, 12.31], [6.28, 1.48, 12.55], [3.73, 5.92, 12.71], [7.01, 8.9, 12.79], [3.51, 3.38, 13.4], [5.94, 4.47, 13.4], [4.28, 1.24, 13.42], [0.18, 7.06, 13.51], [4.36, 4.74, 13.64], [5.17, 8.8, 14.0], [7.34, 2.8, 14.19], [3.34, 7.6, 14.25], [2.6, 0.2, 14.56], [7.85, 0.33, 14.72], [0.32, 4.82, 14.91], [0.21, 6.44, 15.01], [4.05, 5.29, 15.15], [5.45, 1.88, 15.27], [1.34, 0.72, 15.41], [1.23, 2.35, 15.52], [1.64, 6.84, 15.71], [6.89, 6.97, 15.87], [6.05, 9.11, 16.18], [2.15, 4.36, 16.23], [4.22, 7.9, 16.42], [5.13, 2.43, 16.79], [1.37, 0.11, 16.92], [5.22, 5.93, 17.0], [3.56, 2.69, 17.03], [5.99, 3.79, 17.03], [2.38, 7.8, 17.64], [5.77, 1.24, 17.72], [3.21, 5.69, 17.88], [1.16, 3.86, 18.14], [6.56, 8.31, 18.3], [2.0, 1.74, 18.38], [6.33, 5.76, 18.99], [0.82, 6.86, 18.99], [7.1, 3.62, 19.02], [3.01, 9.44, 19.1], [7.19, 7.12, 19.23], [0.16, 1.64, 19.59], [2.22, 5.19, 19.78], [6.28, 0.44, 19.84], [5.43, 2.58, 20.15], [2.73, 2.71, 20.31], [3.15, 7.2, 20.5], [3.04, 8.83, 20.6], [6.87, 7.67, 20.75], [0.33, 4.26, 20.86], [4.17, 3.11, 21.0], [4.06, 4.73, 21.11], [4.47, 9.22, 21.3], [1.77, 9.35, 21.46], [1.03, 1.95, 21.77], [4.98, 6.75, 21.82], [7.15, 0.74, 22.02], [0.01, 4.81, 22.38], [4.19, 2.49, 22.51], [0.1, 8.31, 22.59], [6.39, 5.07, 22.62], [0.87, 6.17, 22.62], [5.31, 0.65, 23.23], [0.65, 3.63, 23.31], [6.04, 8.07, 23.47], [3.93, 6.18, 23.66], [1.5, 1.11, 23.91], [4.82, 4.13, 23.91], [1.16, 8.14, 24.7], [3.64, 9.22, 24.54], [1.95, 5.94, 24.59], [5.84, 2.27, 24.81], [2.08, 9.49, 24.83], [2.99, 3.93, 25.25], [5.1, 7.58, 25.39], [1.12, 2.77, 25.47], [0.32, 4.89, 25.95], [5.58, 5.17, 25.74], [6.18, 9.53, 26.04], [6.02, 1.58, 26.28], [1.92, 0.56, 26.34], [3.18, 6.64, 26.2], [6.91, 5.36, 26.7], [6.86, 6.97, 26.99], [7.46, 2.04, 26.93], [4.79, 2.04, 27.26], [3.97, 4.2, 27.23], [0.07, 8.9, 27.34], [2.13, 3.13, 27.99], [3.15, 7.31, 27.67], [6.49, 4.48, 28.02], [3.07, 0.94, 28.29], [1.64, 7.5, 28.19], [4.02, 8.65, 27.59], [0.16, 2.75, 28.99], [3.88, 6.1, 28.49], [0.96, 0.67, 28.91], [3.93, 2.98, 50.52], [3.87, 9.08, 49.52], [5.92, 4.02, 50.33], [5.96, 0.7, 49.64], [3.9, 6.91, 48.81], [5.88, 8.06, 48.15], [3.94, 3.49, 48.38], [5.92, 4.7, 47.93], [3.94, 1.51, 47.02], [3.88, 7.42, 46.49], [5.93, 2.7, 46.57], [5.86, 8.73, 45.91], [3.91, 5.37, 45.33], [5.89, 6.62, 44.77], [3.95, 1.84, 44.76], [5.93, 2.98, 44.21], [3.86, 9.38, 43.53], [3.9, 5.75, 42.96], [5.94, 0.97, 42.98], [5.88, 6.99, 42.41], [3.93, 3.65, 41.76], [5.91, 4.9, 41.21], [3.97, 0.12, 41.19], [5.95, 1.26, 40.64], [3.88, 7.66, 39.96], [3.92, 4.03, 39.4], [5.86, 8.8, 39.41], [5.9, 5.27, 38.84], [3.94, 1.93, 38.19], [5.93, 3.18, 37.64], [3.88, 7.95, 37.62], [5.87, 9.09, 37.07], [3.89, 5.94, 36.39], [3.93, 2.31, 35.83], [5.88, 7.08, 35.84], [5.91, 3.55, 35.27], [3.98, 0.23, 34.65], [5.91, 1.49, 34.02], [3.9, 6.24, 34.06], [5.89, 7.36, 33.55], [3.92, 4.17, 32.77], [3.85, 0.75, 32.35], [5.93, 5.36, 32.28], [5.95, 1.96, 31.61], [3.67, 8.32, 30.98], [5.76, 9.3, 31.04], [3.94, 4.58, 30.54], [5.84, 5.79, 30.02], [7.91, 2.98, 50.52], [7.85, 9.08, 49.52], [1.95, 4.02, 50.33], [1.99, 0.7, 49.64], [7.87, 6.91, 48.81], [1.9, 8.06, 48.15], [-0.04, 3.49, 48.38], [1.94, 4.7, 47.93], [7.91, 1.51, 47.02], [7.85, 7.42, 46.49], [1.95, 2.7, 46.57], [1.89, 8.73, 45.91], [7.88, 5.37, 45.33], [1.92, 6.62, 44.77], [7.92, 1.84, 44.76], [1.96, 2.98, 44.21], [7.83, 9.38, 43.53], [7.87, 5.75, 42.96], [1.97, 0.97, 42.98], [1.9, 6.99, 42.41], [7.9, 3.65, 41.76], [1.93, 4.9, 41.21], [7.94, 0.12, 41.19], [1.98, 1.26, 40.64], [7.85, 7.66, 39.96], [7.89, 4.03, 39.4], [1.89, 8.8, 39.41], [1.92, 5.27, 38.84], [7.92, 1.93, 38.19], [1.95, 3.18, 37.64], [7.85, 7.95, 37.62], [1.89, 9.09, 37.07], [7.87, 5.94, 36.39], [7.91, 2.31, 35.83], [1.9, 7.08, 35.84], [1.94, 3.55, 35.27], [7.93, 0.21, 34.68], [1.96, 1.49, 34.09], [7.87, 6.22, 34.09], [1.9, 7.41, 33.55], [7.9, 4.2, 32.79], [7.87, 0.86, 32.42], [1.91, 5.41, 32.33], [1.91, 1.99, 31.73], [7.65, 8.03, 31.07], [1.51, 9.38, 30.8], [0.04, 4.49, 30.35], [1.98, 5.78, 30.11]], "relaxed_positions_A": [[3.55, 8.67, 7.08], [0.92, 3.66, 7.25], [4.08, 6.62, 7.4], [0.16, 1.09, 8.18], [2.62, 1.52, 7.86], [1.41, 8.83, 7.94], [5.45, 4.92, 7.87], [1.23, 2.33, 8.1], [2.19, 6.56, 8.28], [4.39, 0.55, 8.66], [0.46, 5.21, 8.71], [7.53, 7.51, 8.71], [4.87, 7.45, 9.23], [5.33, 2.5, 9.22], [5.3, 4.13, 9.28], [1.17, 2.96, 9.64], [2.55, 8.98, 9.78], [6.35, 7.93, 9.76], [6.09, 9.52, 9.99], [6.7, 4.43, 10.13], [4.0, 4.66, 10.12], [3.17, 6.75, 10.64], [7.22, 1.97, 10.54], [1.36, 5.56, 10.8], [2.29, 0.06, 11.26], [6.56, 7.28, 11.24], [2.39, 3.55, 11.38], [0.72, 0.31, 11.43], [3.17, 1.41, 11.43], [7.48, 5.4, 12.05], [2.82, 8.43, 12.19], [0.4, 3.33, 12.31], [6.28, 1.48, 12.55], [3.73, 5.92, 12.71], [7.01, 8.9, 12.79], [3.51, 3.38, 13.4], [5.94, 4.47, 13.4], [4.28, 1.24, 13.42], [0.18, 7.06, 13.51], [4.36, 4.74, 13.64], [5.17, 8.8, 14.0], [7.34, 2.8, 14.19], [3.34, 7.6, 14.25], [2.6, 0.2, 14.56], [7.85, 0.33, 14.72], [0.32, 4.82, 14.91], [0.21, 6.44, 15.01], [4.05, 5.29, 15.15], [5.45, 1.88, 15.27], [1.34, 0.72, 15.41], [1.23, 2.35, 15.52], [1.64, 6.84, 15.71], [6.89, 6.97, 15.87], [6.05, 9.11, 16.18], [2.15, 4.36, 16.23], [4.22, 7.9, 16.42], [5.13, 2.43, 16.79], [1.37, 0.11, 16.92], [5.22, 5.93, 17.0], [3.56, 2.69, 17.03], [5.99, 3.79, 17.03], [2.38, 7.8, 17.64], [5.77, 1.24, 17.72], [3.21, 5.69, 17.88], [1.16, 3.86, 18.14], [6.56, 8.31, 18.3], [2.0, 1.74, 18.38], [6.33, 5.76, 18.99], [0.82, 6.86, 18.99], [7.1, 3.62, 19.02], [3.01, 9.44, 19.1], [7.19, 7.12, 19.23], [0.16, 1.64, 19.59], [2.22, 5.19, 19.78], [6.28, 0.44, 19.84], [5.43, 2.58, 20.15], [2.73, 2.71, 20.31], [3.15, 7.2, 20.5], [3.04, 8.83, 20.6], [6.87, 7.67, 20.75], [0.33, 4.26, 20.86], [4.17, 3.11, 21.0], [4.06, 4.73, 21.11], [4.47, 9.22, 21.3], [1.77, 9.35, 21.46], [1.03, 1.95, 21.77], [4.98, 6.75, 21.82], [7.15, 0.74, 22.02], [0.01, 4.81, 22.38], [4.19, 2.49, 22.51], [0.1, 8.31, 22.59], [6.39, 5.07, 22.62], [0.87, 6.17, 22.62], [5.31, 0.65, 23.23], [0.65, 3.63, 23.31], [6.04, 8.07, 23.47], [3.92, 6.18, 23.64], [1.5, 1.12, 23.91], [4.81, 4.14, 23.93], [1.16, 8.14, 24.66], [3.64, 9.22, 24.51], [1.95, 5.94, 24.59], [5.84, 2.28, 24.8], [2.08, 9.5, 24.82], [2.99, 3.94, 25.26], [5.1, 7.59, 25.4], [1.13, 2.78, 25.51], [0.32, 4.89, 25.96], [5.58, 5.2, 25.73], [6.18, 9.54, 26.01], [6.02, 1.58, 26.27], [1.92, 0.56, 26.33], [3.18, 6.66, 26.17], [6.9, 5.37, 26.7], [6.86, 6.98, 27.0], [7.45, 2.02, 26.94], [4.78, 2.04, 27.24], [3.98, 4.2, 27.26], [0.06, 8.92, 27.34], [2.11, 3.12, 27.94], [3.16, 7.34, 27.64], [6.47, 4.47, 28.0], [3.07, 0.93, 28.29], [1.64, 7.54, 28.16], [4.04, 8.67, 27.56], [0.15, 2.75, 29.0], [3.87, 6.12, 28.47], [0.98, 0.67, 28.92], [3.94, 2.98, 50.53], [3.88, 9.08, 49.54], [5.93, 4.01, 50.35], [5.97, 0.7, 49.65], [3.9, 6.91, 48.83], [5.88, 8.06, 48.16], [3.94, 3.49, 48.39], [5.92, 4.7, 47.94], [3.95, 1.51, 47.04], [3.89, 7.42, 46.51], [5.93, 2.7, 46.58], [5.87, 8.73, 45.92], [3.91, 5.36, 45.34], [5.9, 6.61, 44.78], [3.96, 1.83, 44.77], [5.94, 2.97, 44.22], [3.86, 9.37, 43.54], [3.9, 5.74, 42.98], [5.95, 0.97, 42.99], [5.88, 6.98, 42.42], [3.93, 3.65, 41.77], [5.92, 4.9, 41.22], [3.97, 0.12, 41.2], [5.96, 1.26, 40.65], [3.88, 7.66, 39.97], [3.92, 4.03, 39.41], [5.87, 8.8, 39.42], [5.9, 5.27, 38.85], [3.95, 1.93, 38.21], [5.93, 3.18, 37.65], [3.89, 7.94, 37.64], [5.87, 9.08, 37.09], [3.9, 5.94, 36.41], [3.94, 2.31, 35.84], [5.89, 7.08, 35.85], [5.92, 3.55, 35.28], [3.98, 0.24, 34.63], [5.92, 1.49, 34.01], [3.9, 6.23, 34.05], [5.89, 7.37, 33.55], [3.93, 4.17, 32.74], [3.84, 0.72, 32.35], [5.93, 5.36, 32.26], [5.99, 1.97, 31.56], [3.66, 8.33, 30.95], [5.74, 9.32, 31.0], [3.94, 4.56, 30.47], [5.85, 5.79, 30.01], [7.92, 2.98, 50.53], [7.85, 9.08, 49.54], [1.96, 4.01, 50.35], [2.0, 0.7, 49.65], [7.88, 6.91, 48.83], [1.91, 8.06, 48.16], [-0.03, 3.49, 48.39], [1.95, 4.7, 47.94], [7.92, 1.51, 47.04], [7.86, 7.42, 46.51], [1.96, 2.7, 46.58], [1.89, 8.73, 45.92], [7.89, 5.36, 45.34], [1.92, 6.61, 44.78], [7.93, 1.83, 44.77], [1.97, 2.97, 44.22], [7.84, 9.37, 43.54], [7.88, 5.74, 42.98], [1.98, 0.97, 42.99], [1.91, 6.98, 42.42], [7.91, 3.65, 41.77], [1.94, 4.9, 41.22], [7.95, 0.12, 41.2], [1.99, 1.26, 40.65], [7.86, 7.66, 39.97], [7.9, 4.03, 39.41], [1.89, 8.8, 39.42], [1.93, 5.27, 38.85], [7.93, 1.93, 38.21], [1.96, 3.18, 37.65], [7.86, 7.94, 37.64], [1.9, 9.08, 37.09], [7.87, 5.94, 36.41], [7.92, 2.31, 35.84], [1.91, 7.08, 35.85], [1.95, 3.55, 35.28], [7.94, 0.2, 34.66], [1.95, 1.5, 34.1], [7.88, 6.22, 34.07], [1.91, 7.41, 33.55], [7.9, 4.21, 32.79], [7.86, 0.84, 32.41], [1.92, 5.41, 32.31], [1.91, 1.98, 31.74], [7.63, 8.05, 31.01], [1.52, 9.37, 30.8], [0.04, 4.5, 30.31], [1.98, 5.79, 30.09]], "largest_force_eV_per_A": 0.01}, "notes_on_the_results": {"warnings": ["Y₂SiO₅'s bare levels, and so the dipole, are those of its partly filled plane, and may be far from a real surface's. So may the line-up, where the crystals hardly bond.", "In the slab of LaCuOS, the elements' potentials have shifted from the bulk's by amounts that differ by 0.32 eV, and their mean places its edges."]}, "run_times": ["structure search with the learned potential PET-MAD and D3 (224 atoms): 528 s on 16 vCPUs (Intel Xeon).", "r²SCAN+rVV10 potentials and edges of a bulk crystal in our DFT code, 2 runs (8 to 32 atoms): 4 to 22 s each on 16 vCPUs (AMD EPYC, Intel Xeon).", "HSE06 band edges of a bulk crystal in our DFT code (32 atoms): 7 s on 60 vCPUs (AMD EPYC).", "HSE06 band edges of a bulk crystal in our DFT code (8 atoms): 9 s on 16 vCPUs (AMD EPYC).", "r²SCAN+rVV10 relaxation of a slab in our DFT code, 5 runs (96 to 224 atoms): 68 to 1,064 s each on 16 vCPUs (AMD EPYC, Intel Xeon).", "r²SCAN+rVV10 single point of a slab in our DFT code, 5 runs (96 to 224 atoms): 78 to 431 s each on 16 vCPUs (AMD EPYC, Intel Xeon)."]}